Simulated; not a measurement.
{"material": "F-43m InAs(110) on I4/mmm Ba₂ZnN₂(110)", "family": "junctions of semiconductors and insulators", "design": {"substrate": "Ba2ZnN2", "film": "InAs", "fit": 1}, "method": "One abrupt interface between two stoichiometric slabs in vacuum, at 0 K, with the film strained to the substrate. Indices are on the axes of each space group's standard setting. Each crystal was relaxed beforehand in r²SCAN+rVV10 in VASP. The learned potential PET-MAD ranked its faces and endings, and with D3 chose the arrangement, and but for magnetic metals and some other magnets set the film's thinning and inner displacements and each slab's far face, which DFT holds as they are. r²SCAN+rVV10 in our DFT code (PAW, 480 eV, dipole correction) relaxed up to 6 Å on each side of the interface, and the same atoms of each slab alone, for up to three pairs of endings. The values are those of the pair with the highest work of separation less the cost of its two cuts, which is the potential's less what the bare slabs gain in DFT. Band edges are those of the unstrained bulk crystals in HSE06, plus any spin–orbit shift from r²SCAN in VASP, lined up by the atoms' potentials in each slab's middle, and followed to the interface along any field there.", "check_against_measurements": {"summary": "The valence offsets were compared with published measurements on 103 pairs, whatever face was measured, and the conduction offsets on 40, many of them derived from measured gaps. They were 0.91 and 0.93 eV off (root mean square). Half of the valence offsets were within 0.38 eV, but 19 missed by over 1 eV, and the worst by 3.9 eV. Sorted afterwards, those with a face that is said to be made neutral by a partly filled plane, or with a warning of a field, did no better than predicting no change, and those with a gap of over 6 eV were about 1.2 eV off. The work and the dipole are unchecked. About a fifth of the library was added after this comparison: most of its magnets, ordered alloys and semimetals, every crystal of over 24 atoms, and those with Pr, Nd or a noble gas.", "properties": {"valence offset": {"bar": "missed, with a mean error in a change of 0.92 eV, against a bar of 0.35 and 1.76 for predicting no change", "least_change_taken_as_resolved": "0.95 eV"}, "conduction offset": {"bar": "missed, with a mean error in a change of 0.70 eV, against a bar of 0.35 and 1.42 for predicting no change", "least_change_taken_as_resolved": "0.95 eV"}}}, "known_limit": "Our DFT code often warns that a k-mesh, which is shifted off Γ, lacks the crystal's symmetry. For 107 bulk crystals with that warning, the HSE06 gaps were within 0.1 eV of VASP's. Its effect on the slabs is untested.", "warnings": ["Nothing tests how far the two crystals would react in time, or whether this interface could be grown. Other faces, endings or oxygen contents can give very different values."], "caution": "Some of these results are doubtful; see the notes after them.", "substrate": {"formula": "Ba2ZnN2", "space_group": "I4/mmm", "lattice_lengths_A": [4.146, 4.146, 12.914], "face": "(110)", "cells_in_the_ending": 1, "outer_planes_before_relaxing": "Ba₂ZnN₂, Ba₂ZnN₂ at 2.9 Å", "on_the_relaxed_bare_face": "each element's outermost atom lies at a depth of 0.0 Å for Ba, 0.0 Å for Zn and 0.1 Å for N", "hse06_gap_eV": 1.18, "r2scan_rvv10_gap_without_spin_orbit_coupling_eV": 0.67, "spin_orbit_coupling_included": true, "bare_ionisation_energy_eV": 3.31, "bare_electron_affinity_eV": 2.12}, "film": {"formula": "InAs", "space_group": "F-43m", "lattice_lengths_A": [6.088, 6.088, 6.088], "face": "(110)", "cells_in_the_ending": 1, "outer_planes_before_relaxing": "InAs, InAs at 2.2 Å", "on_the_relaxed_bare_face": "each element's outermost atom lies at a depth of 0.0 Å for As and 0.7 Å for In", "note": "The lattice lengths are the unstrained crystal's, and the bare levels the strained film's.", "hse06_gap_eV": 0.29, "r2scan_rvv10_gap_without_spin_orbit_coupling_eV": 0.12, "spin_orbit_coupling_included": true, "bare_ionisation_energy_eV": 5.08, "bare_electron_affinity_eV": 4.79}, "fit": "3 cells of InAs(110) on 2 of Ba₂ZnN₂(110), with [001] along [1-10], in 75.7 Å² and 146 atoms; the film is strained by +0.0% and −3.7% in the plane and +1.9% along its normal", "values": {"valence_offset_eV": 0.04, "conduction_offset_eV": -0.85, "work_of_separation_J_per_m2": 0.74, "shortest_distance_across_A": 1.93, "interface_dipole_eV": 1.82, "alignment": "between types I and II, as the two valence edges are nearly level"}, "standard_errors": {"valence_offset_eV": 0.2, "conduction_offset_eV": 0.2, "interface_dipole_eV": 0.2}, "definitions": {"valence_offset_eV": "The film's valence edge less the substrate's.", "conduction_offset_eV": "The film's conduction edge less the substrate's.", "work_of_separation_J_per_m2": "The energy to part the interface into two relaxed slabs, with the film still strained.", "shortest_distance_across_A": "The shortest distance between an atom of the substrate and one of the film.", "interface_dipole_eV": "How far joining raises the film's levels against the substrate's, from where a common vacuum level puts them.", "standard_errors": "Rough allowances for tied endings, a field in a slab, charge in r²SCAN's bands or a semimetal's gap on the k-mesh. They aren't statistical, and leave out the method's own error."}, "search": ["the learned potential PET-MAD, with D3's dispersion, relaxed 32 placings, and has a work of separation of 0.97 J/m² for this one", "Ba₂ZnN₂ ends, before relaxing and in one cell of its face, in Ba₂ZnN₂, Ba₂ZnN₂ at 2.9 Å", "InAs ends, before relaxing and in one cell of its face, in InAs, InAs at 2.2 Å"], "other_endings": [], "bonding": "shortest distance across 1.93 Å (As–N, the film's atom first); contacts within 1.17 times their covalent radii and 0.7 Å of both atoms' shortest: As–N 2.6 per nm² at 1.93 Å, In–N 2.6 per nm² at 2.24 Å, As–Ba 2.6 per nm² at 3.24 Å, In–Ba 2.6 per nm² at 3.31 Å", "structure": {"cell_A": [[5.863, 0.0, 0.0], [0.0, 12.914, 0.0], [0.0, 0.0, 60.48]], "symbols": "Ba Ba Zn N N Ba Ba Zn N N Ba Ba Zn N N Ba Ba Zn N N Ba Ba Zn N N Ba Ba Zn N N Ba Ba Zn N N Ba Ba Zn N N Ba Ba Zn N N Ba Ba Zn N N Ba Ba Zn N N Ba Ba Zn N N Ba Ba Zn N N Ba Ba Zn N N Ba Ba Zn N N Ba Ba Zn N N In As In As In As In As In As In As In As In As In As In As In As In As In As In As In As In As In As In As In As In As In As In As In As In As In As In As In As In As In As In As In As In As In As", "substrate_atoms": 80, "positions_from_the_learned_potential_A": [[2.93, 4.37, 7.75], [0.0, 2.09, 7.75], [2.92, 12.91, 7.77], [2.93, 1.81, 7.89], [5.84, 4.64, 7.89], [5.86, 4.46, 10.66], [2.93, 2.0, 10.66], [5.86, 0.0, 10.57], [5.86, 1.82, 10.56], [2.92, 4.64, 10.56], [2.93, 4.45, 13.58], [5.86, 2.01, 13.58], [2.93, 0.0, 13.58], [2.93, 1.82, 13.58], [0.0, 4.63, 13.58], [0.0, 4.45, 16.51], [2.93, 2.01, 16.51], [0.0, 0.0, 16.51], [0.0, 1.82, 16.51], [2.93, 4.63, 16.51], [2.93, 4.45, 19.44], [5.86, 2.01, 19.44], [2.93, 0.0, 19.44], [2.93, 1.82, 19.44], [0.0, 4.63, 19.44], [0.0, 4.45, 22.37], [2.93, 2.01, 22.37], [0.0, 0.0, 22.37], [0.0, 1.82, 22.37], [2.93, 4.63, 22.37], [2.95, 4.48, 25.22], [5.86, 2.01, 25.18], [2.92, 12.91, 25.24], [2.92, 1.83, 25.29], [0.02, 4.61, 25.4], [0.09, 4.43, 28.23], [2.89, 2.03, 27.98], [0.44, 12.91, 28.95], [5.71, 1.81, 28.67], [2.88, 4.6, 28.36], [0.0, 10.82, 7.75], [2.93, 8.55, 7.75], [5.85, 6.45, 7.77], [5.86, 8.27, 7.89], [2.91, 11.09, 7.89], [2.93, 10.92, 10.66], [5.86, 8.46, 10.66], [2.93, 6.46, 10.57], [2.93, 8.28, 10.56], [5.85, 11.09, 10.56], [0.0, 10.91, 13.58], [2.93, 8.46, 13.58], [0.0, 6.46, 13.58], [0.0, 8.28, 13.58], [2.93, 11.09, 13.58], [2.93, 10.91, 16.51], [5.86, 8.46, 16.51], [2.93, 6.46, 16.51], [2.93, 8.28, 16.51], [0.0, 11.09, 16.51], [0.0, 10.91, 19.44], [2.93, 8.46, 19.44], [0.0, 6.46, 19.44], [0.0, 8.28, 19.44], [2.93, 11.09, 19.44], [2.93, 10.91, 22.37], [5.86, 8.46, 22.37], [2.93, 6.46, 22.37], [2.93, 8.28, 22.37], [0.0, 11.09, 22.37], [5.85, 10.89, 25.18], [2.95, 8.42, 25.21], [0.01, 6.45, 25.37], [0.01, 8.29, 25.4], [2.93, 11.07, 25.3], [2.88, 10.86, 27.98], [0.09, 8.46, 28.22], [2.94, 6.45, 28.36], [2.88, 8.29, 28.36], [5.71, 11.08, 28.66], [3.9, 4.3, 52.0], [5.18, 6.46, 52.73], [0.51, 6.46, 50.36], [2.0, 4.3, 50.24], [3.48, 4.3, 48.05], [4.97, 6.45, 48.11], [0.52, 6.45, 45.89], [2.01, 4.29, 45.89], [3.45, 8.6, 43.7], [4.94, 6.45, 43.7], [0.52, 6.45, 41.51], [2.01, 8.6, 41.51], [3.45, 4.29, 39.32], [4.94, 6.45, 39.31], [0.52, 6.45, 37.12], [2.01, 4.29, 37.12], [3.43, 4.28, 34.93], [4.89, 6.45, 34.96], [0.51, 6.46, 32.85], [1.99, 4.29, 32.69], [3.45, 4.41, 30.54], [5.12, 6.45, 30.59], [3.9, 8.61, 52.0], [5.18, 10.76, 52.73], [0.51, 10.76, 50.36], [2.0, 8.61, 50.24], [3.48, 8.6, 48.05], [4.97, 10.76, 48.11], [0.52, 10.75, 45.89], [2.01, 8.6, 45.89], [3.45, 12.9, 43.7], [4.94, 10.75, 43.7], [0.52, 10.75, 41.51], [2.01, 12.9, 41.51], [3.45, 8.6, 39.32], [4.94, 10.75, 39.31], [0.52, 10.75, 37.12], [2.01, 8.6, 37.12], [3.43, 8.62, 34.93], [4.96, 10.72, 34.89], [0.52, 10.79, 32.7], [1.99, 8.62, 32.69], [3.45, 8.49, 30.54], [4.93, 10.86, 30.41], [3.9, 12.91, 52.0], [5.18, 2.15, 52.73], [0.51, 2.15, 50.36], [2.0, 12.91, 50.24], [3.48, 12.91, 48.05], [4.97, 2.15, 48.11], [0.52, 2.14, 45.89], [2.01, 12.9, 45.89], [3.45, 4.29, 43.7], [4.94, 2.14, 43.7], [0.52, 2.14, 41.51], [2.01, 4.29, 41.51], [3.45, 12.9, 39.32], [4.94, 2.14, 39.31], [0.52, 2.14, 37.12], [2.01, 12.9, 37.12], [3.55, 12.91, 35.05], [4.95, 2.18, 34.9], [0.52, 2.12, 32.7], [2.0, 12.91, 32.95], [3.01, 12.9, 30.61], [4.92, 2.03, 30.42]], "relaxed_positions_A": [[2.93, 4.37, 7.75], [0.0, 2.09, 7.75], [2.92, 12.91, 7.77], [2.93, 1.81, 7.89], [5.84, 4.64, 7.89], [5.86, 4.46, 10.66], [2.93, 2.0, 10.66], [5.86, 0.0, 10.57], [5.86, 1.82, 10.56], [2.92, 4.64, 10.56], [2.93, 4.45, 13.58], [5.86, 2.01, 13.58], [2.93, 0.0, 13.58], [2.93, 1.82, 13.58], [0.0, 4.63, 13.58], [0.0, 4.45, 16.51], [2.93, 2.01, 16.51], [0.0, 0.0, 16.51], [0.0, 1.82, 16.51], [2.93, 4.63, 16.51], [2.93, 4.45, 19.44], [5.86, 2.01, 19.44], [2.93, 0.0, 19.44], [2.93, 1.82, 19.44], [0.0, 4.63, 19.44], [0.0, 4.45, 22.37], [2.93, 2.01, 22.37], [0.0, 0.0, 22.37], [0.0, 1.82, 22.37], [2.93, 4.63, 22.37], [2.94, 4.51, 25.23], [5.83, 1.95, 25.19], [2.9, 12.91, 25.26], [2.95, 1.85, 25.26], [0.01, 4.62, 25.37], [0.05, 4.47, 28.15], [2.76, 2.01, 27.96], [0.0, 12.91, 28.47], [5.72, 1.87, 28.65], [2.84, 4.61, 28.39], [0.0, 10.82, 7.75], [2.93, 8.55, 7.75], [5.85, 6.45, 7.77], [5.86, 8.27, 7.89], [2.91, 11.09, 7.89], [2.93, 10.92, 10.66], [5.86, 8.46, 10.66], [2.93, 6.46, 10.57], [2.93, 8.28, 10.56], [5.85, 11.09, 10.56], [0.0, 10.91, 13.58], [2.93, 8.46, 13.58], [0.0, 6.46, 13.58], [0.0, 8.28, 13.58], [2.93, 11.09, 13.58], [2.93, 10.91, 16.51], [5.86, 8.46, 16.51], [2.93, 6.46, 16.51], [2.93, 8.28, 16.51], [0.0, 11.09, 16.51], [0.0, 10.91, 19.44], [2.93, 8.46, 19.44], [0.0, 6.46, 19.44], [0.0, 8.28, 19.44], [2.93, 11.09, 19.44], [2.93, 10.91, 22.37], [5.86, 8.46, 22.37], [2.93, 6.46, 22.37], [2.93, 8.28, 22.37], [0.0, 11.09, 22.37], [5.83, 10.97, 25.19], [2.94, 8.4, 25.23], [0.02, 6.46, 25.34], [0.01, 8.29, 25.37], [2.95, 11.06, 25.26], [2.77, 10.9, 27.96], [0.05, 8.44, 28.15], [2.87, 6.45, 28.36], [2.84, 8.29, 28.39], [5.72, 11.04, 28.65], [3.95, 4.31, 52.01], [5.23, 6.46, 52.74], [0.57, 6.46, 50.37], [2.06, 4.31, 50.24], [3.53, 4.3, 48.06], [5.02, 6.46, 48.11], [0.58, 6.45, 45.9], [2.06, 4.3, 45.9], [3.51, 8.6, 43.71], [4.99, 6.45, 43.71], [0.58, 6.45, 41.51], [2.06, 8.6, 41.51], [3.51, 4.3, 39.32], [4.99, 6.45, 39.32], [0.58, 6.45, 37.13], [2.06, 4.3, 37.13], [3.5, 4.28, 34.93], [4.96, 6.45, 34.98], [0.57, 6.45, 32.83], [2.06, 4.29, 32.72], [3.48, 4.42, 30.53], [5.15, 6.45, 30.6], [3.95, 8.61, 52.01], [5.23, 10.77, 52.74], [0.57, 10.77, 50.37], [2.06, 8.61, 50.24], [3.53, 8.61, 48.06], [5.02, 10.76, 48.11], [0.58, 10.76, 45.9], [2.06, 8.6, 45.9], [3.51, 12.91, 43.71], [4.99, 10.76, 43.71], [0.58, 10.76, 41.51], [2.06, 12.91, 41.51], [3.51, 8.6, 39.32], [4.99, 10.76, 39.32], [0.58, 10.76, 37.13], [2.06, 8.6, 37.13], [3.5, 8.62, 34.93], [5.02, 10.74, 34.9], [0.56, 10.77, 32.66], [2.06, 8.62, 32.72], [3.48, 8.49, 30.53], [4.96, 10.81, 30.41], [3.95, 12.92, 52.01], [5.23, 2.16, 52.74], [0.57, 2.16, 50.37], [2.06, 12.92, 50.24], [3.53, 12.91, 48.06], [5.02, 2.15, 48.11], [0.58, 2.15, 45.9], [2.06, 12.91, 45.9], [3.51, 4.3, 43.71], [4.99, 2.15, 43.71], [0.58, 2.15, 41.51], [2.06, 4.3, 41.51], [3.51, 12.91, 39.32], [4.99, 2.15, 39.32], [0.58, 2.15, 37.13], [2.06, 12.91, 37.13], [3.56, 12.91, 35.0], [5.02, 2.16, 34.9], [0.56, 2.13, 32.66], [2.04, 12.91, 32.9], [3.13, 12.91, 30.55], [4.96, 2.1, 30.41]], "largest_force_eV_per_A": 0.067}, "notes_on_the_results": {"warnings": ["r²SCAN all but closes InAs's gap, so its edges are less sure.", "In r²SCAN's narrower gaps the two crystals' bands overlap, so charge that passes between them may make the offsets too small."]}, "run_times": ["structure search with the learned potential PET-MAD and D3 (146 atoms): 219 s on 16 vCPUs (AMD EPYC).", "r²SCAN+rVV10 potentials and edges of a bulk crystal in our DFT code, 2 runs (2 to 5 atoms): 4 to 5 s each on 16 vCPUs (AMD EPYC).", "HSE06 band edges of a bulk crystal in our DFT code, 2 runs (2 to 5 atoms): 6 to 9 s each on 16 vCPUs (AMD EPYC, Intel Xeon).", "r²SCAN+rVV10 relaxation of a slab in our DFT code, 3 runs (66 to 146 atoms): 79 to 2,172 s each on 16 vCPUs (AMD EPYC, Intel Xeon).", "r²SCAN+rVV10 single point of a slab in our DFT code, 3 runs (66 to 146 atoms): 82 to 330 s each on 16 vCPUs (Intel Xeon)."]}